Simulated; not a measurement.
{"formula": "FrLuCuS3", "space_group": "Cmcm", "property": "Bader charges", "method": {"name": "r²SCAN+rVV10, with Bader's analysis of the density", "program": "our DFT code", "known_error": "In our tests on over 100 crystals, our DFT code's and VASP's mean charges of an element differed by 0.01 e in the median, and by about 0.3 e at most, in perchlorates, where our DFT code's match a calculation with all the electrons."}, "notes": ["Sites are numbered by element in the order of the structure's list, and are given only where an element's atoms differ by 0.05 e or more.", "A Bader charge is not an oxidation state: in a salt it's usually smaller, and in an alloy it also counts how the atoms share the space.", "Our own script averages the atoms' charges, and gives any maximum of the density on a bond between two like atoms of a non-metal or metalloid to those atoms.", "Electrons between the atoms, as in an electride, count as an atom's unless the density has a maximum there.", "The values leave out spin–orbit coupling.", "The remaining notes are on the crystal's structure and ground state.", "Nearly all the compounds of Fr from which the hull is built are copies of like elements' compounds, so a missing competing phase is likelier than usual.", "r²SCAN+rVV10 can give a metal moments that are too large, or that the real one lacks, and can choose the wrong order."], "caution": "The crystal's structure or ground state is in some doubt; see the notes after the results.", "values": {"mean_charges_e": {"Fr": 0.83, "Lu": 1.97, "Cu": 0.6, "S": -1.13}, "charges_of_unlike_sites_e": {"S1": -1.07, "S2": -1.17}, "mean_basin_volumes_Å3": {"Fr": 39.1, "Lu": 13.5, "Cu": 12.8, "S": 29.7}}, "structure": {"cell": {"a": 3.913, "b": 15.218, "c": 10.375}, "sites": [["Fr", "4c", 0, 0.2643, 0.25], ["Lu", "4a", 0, 0, 0], ["Cu", "4c", 0, 0.5463, 0.25], ["S", "4c", 0, 0.9634, 0.25], ["S", "8f", 0, 0.3864, 0.5541]], "relaxed_in": "r²SCAN+rVV10", "starting_structure": "a guess, made by putting other elements into another crystal's structure, with its cell estimated from like compounds, by learned potentials and a fit to DFT's volumes"}, "ground_state": {"method": "r²SCAN+rVV10", "program": "our DFT code", "energy_above_hull_meV_per_atom": 16, "magnetic_order": "antiferromagnetic", "kind_of_order_is_decided_in_this_method": false}, "notes_on_the_results": {"notes": ["The remaining notes are on the crystal's structure and ground state.", "The magnetic order is undecided, since the lowest states are too close to rank with confidence."]}, "run_times": {"this_property": ["Our DFT code, r²SCAN+rVV10 single point with Bader charges (24 atoms, 160 k-points, spin-polarised): 2.6 min on 16 vCPUs (Intel Xeon)."]}}